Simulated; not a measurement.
{"formula": "Sc2Rh4Ir2C", "space_group": "I4/mmm", "property": "orbital make-up of the electronic states", "method": {"name": "r²SCAN, with Löwdin's projections of the states", "program": "our DFT code", "known_error": "In our tests on 61 crystals, our DFT code and VASP agreed within 0.05 eV on a centre and 1 point on a share nine times in ten, but another choice of orbitals often changes a share by 10 to 60% of itself, and typically moves a centre by 0.1 eV, or by 0.3 for an early metal's d and 0.7 for a metal's p."}, "notes": ["Our DFT code projects the states on free atoms' orbitals, made orthogonal by Löwdin's method, and our own script averages over energy, so counts and shares are approximate.", "A shell's centre is the mean energy of the middle 80% of its filled states, over all its element's atoms, and its marks are the means around their 10% and 90% points. Its count includes its share of the bonds, so a formally empty shell has one too.", "Energies are from the Fermi level, and states are counted down to −12 eV, or −17 for Sc 3d and C 2p. A shell may have gaps between its marks, so its centre is a mean and needn't be a level. Weight in a distant band can pull a mark far out, and the centre too.", "Densities of states are of both spins, and are converged to about 5%, except beside narrow peaks and in dips. Those at the Fermi level are averaged over about 0.1 eV, so beside a steep edge they take in its tail.", "The rest of the states lies in shells that aren't named, such as most elements' outer s, or in no orbital, as between the atoms. Most metals' empty p shells aren't projected on, so their neighbours' counts and shares take in part of that weight.", "The d shell of Sc is wide enough to take in part of the neighbours' states, so its weight in the filled states and at the Fermi level can be too high.", "These states are calculated without spin–orbit coupling, which would split Ir 5d."], "values": {"filled_shells": {"Sc 3d": {"electrons_per_atom": 1.8, "centre_eV": -2.62, "lower_mark_eV": -4.9, "upper_mark_eV": -0.6}, "Rh 4d": {"electrons_per_atom": 8.2, "centre_eV": -2.85, "lower_mark_eV": -5.1, "upper_mark_eV": -1.0}, "Ir 5d": {"electrons_per_atom": 7.8, "centre_eV": -3.05, "lower_mark_eV": -5.5, "upper_mark_eV": -1.0}, "C 2p": {"electrons_per_atom": 3.2, "centre_eV": -6.32, "lower_mark_eV": -7.7, "upper_mark_eV": -2.1}}, "states_at_the_fermi_level_per_eV_per_atom": 0.48, "mean_states_per_eV_per_atom_in_ranges_from_the_fermi_level": {"−1.5 to 0 eV": 0.96, "−0.3 to 0 eV": 0.47, "0 to 0.3 eV": 0.56, "0 to 1.5 eV": 0.31}, "shares_at_the_fermi_level_percent": {"Rh 4d": 53, "Ir 5d": 25, "Sc 3d": 8, "C 2p": 2, "the rest": 12}, "states_at_the_fermi_level_per_eV_per_atom_of_its_element": {"Sc 3d": 0.17, "Rh 4d": 0.57, "Ir 5d": 0.53, "C 2p": 0.1}}, "structure": {"cell": {"a": 5.633, "c": 7.923}, "sites": [["Sc", "4d", 0, 0.5, 0.25], ["Rh", "8h", 0.2568, 0.2568, 0], ["Ir", "4e", 0, 0, 0.2547], ["C", "2a", 0, 0, 0]], "relaxed_in": "r²SCAN", "starting_structure": "a guess, made by putting other elements into another crystal's structure, and relaxing or resizing it with learned potentials"}, "ground_state": {"method": "r²SCAN", "program": "our DFT code", "energy_above_hull_meV_per_atom": 0, "magnetic_order": "none"}, "notes_on_the_results": {"notes": ["Within 1.5 eV of the Fermi level the density of states, per eV and atom and averaged over about 0.1 eV, is highest (1.73) at −1.30 eV. Within 1.5 eV of the Fermi level it is lowest (0.014) at +1.20 eV."]}, "run_times": {"this_property": ["Our DFT code, r²SCAN single point with density of states (9 atoms, 9×9×9 k-mesh, 17×17×17 k-mesh for the density of states): 20 s on 16 vCPUs (AMD EPYC)."]}}